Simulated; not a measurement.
{"subject": "Diffusion of Ta along the Σ3 (111)[1-10] symmetric tilt boundary of Cu (fcc)", "series": ["Solutes and the host's own atoms diffusing along the Σ3 (111)[1-10] symmetric tilt boundary of Cu (fcc), in which the moving element changes", "Diffusion of Ta along grain boundaries of Cu (fcc), in which the boundary changes", "Diffusion of Ta along the Σ3 (111)[1-10] symmetric tilt boundary of metals, in which the host changes"], "method": "Plane-wave PAW r²SCAN, at a cutoff of 450 eV, with no spin–orbit coupling, zero-point energy, tunnelling or entropy. The periodic cell has 144 sites and one defect, 8.8 Å from its images. Its size is fixed, as are the atoms at its second boundary, 12.4 Å away. The perfect crystal's cell has 108 sites, and meshes that are about as dense. A learned potential proposed the defect's forms and the hops between them, some of several atoms at once, within about 4.5 Å of the boundary. An optimiser of ours then relaxed on r²SCAN's forces the forms that might be lowest, and the forms and saddles of the lowest routes, aiming at 0.03 eV/Å, on 6 k-points and with a Gaussian smearing of 0.25 eV. Hops in which atoms pass from site to site in a ring round the cell were left out. Each relaxed hop was traced from end to end, in steps that move no atom by more than about 1 Å, so a short one may have no points but its ends and its top. No frequencies were calculated. Each energy is a single point on 35 k-points, with a search for lower electronic states, extrapolated from a smearing of 0.15 eV. There the program solves a few k-points and interpolates to the rest, and the search's trials take a coarser mesh. The other methods are such single points on r²SCAN's deciding structures, on 35 k-points, scaled to their own volume of Cu: PBEsol (360 eV, lengths × 0.9964) and RPBE (360 eV, lengths × 1.0269). Lengths, charges and moments are r²SCAN's. A route is a chain of hops that carries Ta on without end, at least partly along the named direction, and its migration barrier is its highest point over that defect's lowest form. A guest and its vacancy or extra atom travel together, within about half the cell's width, so routes on which they part are left out. Each activation energy counts from the lowest state in its own cell, so where the boundary binds the mover it can have a higher one than the crystal and still carry more. An activation energy adds the cost of forming that defect from the lowest state of Ta in the same cell, with the host's atoms taken from or given to the perfect crystal.", "known_errors": "In random cases without a gap, a second search, twice as hard and on another potential, changed the easiest direction's value by 0.03 eV on average (2% of the mean value), and by over 0.1 eV in 4 of 32, and the other direction's by 0.02 eV on average (1% of the mean value), and by over 0.1 eV in 3 of 32. In tests, mostly of metals' grain boundaries, a new search in a cell of about twice the area changed the easiest direction's value by 0.15 eV on average (8% of the mean value), and by over 0.1 eV in 7 of 12, and the other direction's by 0.13 eV on average (6% of the mean value), and by over 0.1 eV in 3 of 11. One ordered boundary or interface at 0 K isn't a real one, which is more disordered and has many routes.", "lab_check": "This sort missed its lab check, of activation energies in metals. Differences between guests in one metal were off by 0.41 eV, or 148% of their measured size. Differences between metals' self-diffusion were off by 0.50 eV, or 54% of their measured size. Most guests' measurements are of the triple product, which includes segregation, and were compared with the route's top over the guest in the perfect crystal. The median of three of our higher-energy boundaries stood for a polycrystal. Each was taken in its easiest direction, though a real polycrystal needs the harder ones too.", "clean_boundary": {"method": "r²SCAN", "crystal": "fcc", "sigma": 3, "disorientation_deg": 60.0, "energy_J_m2": 0.024, "excess_volume_A": -0.0, "work_of_separation_J_m2": 3.15, "roomiest_hole_radius_A": 1.79, "roomiest_hole_radius_in_the_bulk_A": 1.79, "repeat_in_coincidence_cells": 1, "found_by": "A search of 3,379 trials on interatomic potentials, ranked by the learned PET-MAD, varied the grains' slide, the boundary's number of atoms and its repeat, at the crystal's composition. r²SCAN relaxed the lowest candidates, and this is the lowest of those that ended soundly, or the simplest that ties with it."}, "in_the_perfect_crystal": [{"defect": "Ta on a site", "searched": {"PET-MAD": {"starts": 5, "forms": 1}, "r²SCAN": {"forms": 1}}, "forms": [{"form": "A", "Ta": {"neighbours_A": {"Cu": [2.59, 2.59, 2.59, 2.59, 2.59, 2.59, 2.59, 2.59, 2.59, 2.59, 2.59, 2.59]}, "next_atom_beyond_those_A": 3.57, "Voronoi_volume_A3": 12.3, "from_the_nearest_Cu_site_A": 0.0, "Bader_charge_e": 1.18, "moment_muB": 0.0}, "over_the_lowest_form_eV": {"r²SCAN": 0.0}}], "lowest_form_over_the_lowest_state_of_Ta_here_eV": {"r²SCAN": 0.0, "PBEsol": 0.0, "RPBE": 0.0}}, {"defect": "Ta in place of Cu, with one Cu vacancy", "searched": {"PET-MAD": {"starts": 20, "forms": 6, "paths": 8}, "r²SCAN": {"forms": 6, "paths": 2}}, "forms": [{"form": "A", "Ta": {"neighbours_A": {"Cu": [2.59, 2.59, 2.59, 2.59, 2.59, 2.59, 2.59, 2.59, 2.6, 2.6, 2.6, 2.6]}, "next_atom_beyond_those_A": 3.57, "Voronoi_volume_A3": 12.3, "from_the_nearest_Cu_site_A": 0.01, "Bader_charge_e": 1.18, "moment_muB": 0.0}, "emptiest_Cu_site_before_it_was_emptied": {"neighbours_A": {"Cu": [2.53, 2.53, 2.53, 2.53, 2.53, 2.53, 2.53, 2.53, 2.53, 2.53, 2.53, 2.53]}, "next_atom_beyond_those_A": 3.58, "Voronoi_volume_A3": 11.4}, "nearest_atom_to_that_site_now_A": 2.48, "Ta_to_that_A": 6.68, "over_the_lowest_form_eV": {"r²SCAN": 0.0}}, {"form": "B", "Ta": {"neighbours_A": {"Cu": [2.55, 2.55, 2.55, 2.55, 2.58, 2.58, 2.64, 2.64, 2.64, 2.64, 2.67]}, "next_atom_beyond_those_A": 3.39, "Voronoi_volume_A3": 13.5, "from_the_nearest_Cu_site_A": 0.16, "Bader_charge_e": 1.19, "moment_muB": 0.0}, "emptiest_Cu_site_before_it_was_emptied": {"neighbours_A": {"Cu": [2.53, 2.53, 2.53, 2.53, 2.53, 2.53, 2.53, 2.53, 2.53, 2.53, 2.53, 2.53]}, "next_atom_beyond_those_A": 3.58, "Voronoi_volume_A3": 11.4}, "nearest_atom_to_that_site_now_A": 2.36, "Ta_to_that_A": 2.36, "over_the_lowest_form_eV": {"r²SCAN": 0.01}}, {"form": "C", "Ta": {"neighbours_A": {"Cu": [2.58, 2.58, 2.58, 2.58, 2.59, 2.59, 2.6, 2.6, 2.6, 2.6, 2.61, 2.62]}, "next_atom_beyond_those_A": 3.55, "Voronoi_volume_A3": 12.3, "from_the_nearest_Cu_site_A": 0.03, "Bader_charge_e": 1.18, "moment_muB": 0.0}, "emptiest_Cu_site_before_it_was_emptied": {"neighbours_A": {"Cu": [2.53, 2.53, 2.53, 2.53, 2.53, 2.53, 2.53, 2.53, 2.53, 2.53, 2.53, 2.53]}, "next_atom_beyond_those_A": 3.58, "Voronoi_volume_A3": 11.4}, "nearest_atom_to_that_site_now_A": 2.41, "Ta_to_that_A": 5.03, "over_the_lowest_form_eV": {"r²SCAN": 0.02}}, {"form": "D", "Ta": {"neighbours_A": {"Cu": [2.58, 2.58, 2.58, 2.59, 2.59, 2.59, 2.59, 2.59, 2.59, 2.59, 2.59, 2.59]}, "next_atom_beyond_those_A": 3.57, "Voronoi_volume_A3": 12.2, "from_the_nearest_Cu_site_A": 0.0, "Bader_charge_e": 1.17, "moment_muB": 0.0}, "emptiest_Cu_site_before_it_was_emptied": {"neighbours_A": {"Cu": [2.53, 2.53, 2.53, 2.53, 2.53, 2.53, 2.53, 2.53, 2.53, 2.53, 2.53, 2.53]}, "next_atom_beyond_those_A": 3.58, "Voronoi_volume_A3": 11.4}, "nearest_atom_to_that_site_now_A": 2.48, "Ta_to_that_A": 3.58, "over_the_lowest_form_eV": {"r²SCAN": 0.06}}], "lowest_form_over_the_lowest_state_of_Ta_here_eV": {"r²SCAN": 1.12, "PBEsol": 1.22, "RPBE": 0.97}, "main_hops": [{"hop": 1, "between_forms": ["B", "B"], "atoms_that_move_A": [["Ta", 2.2]], "Ta_at_the_top": {"neighbours_A": {"Cu": [2.45, 2.45, 2.45, 2.45, 2.75, 2.75, 2.75, 2.75]}, "next_atom_beyond_those_A": 3.27, "Voronoi_volume_A3": 15.1, "Bader_charge_e": 1.21, "moment_muB": 0.0}, "top_over_its_two_ends_eV": {"r²SCAN": [0.76, 0.76]}, "top_over_the_lowest_form_eV": {"r²SCAN": 0.77}}], "lowest_route_in_any_direction": {"hops_in_a_repeat": 5, "repeat_A": 2.53, "highest_hop": 1, "migration_barrier_eV": {"r²SCAN": 0.77, "PBEsol": 0.75, "RPBE": 0.79}}}, {"defect": "Ta as an interstitial, or on a site beside an interstitial Cu atom", "not_calculated": "The learned potential put this defect's forms, and any routes that it found, over 1 eV above another's."}], "at_the_boundary": [{"defect": "Ta on a site", "searched": {"PET-MAD": {"starts": 15, "forms": 3}, "r²SCAN": {"forms": 3}}, "forms": [{"form": "A", "Ta": {"height_A": 2.05, "neighbours_A": {"Cu": [2.58, 2.58, 2.58, 2.58, 2.58, 2.58, 2.59, 2.59, 2.59, 2.6, 2.6, 2.6]}, "next_atom_beyond_those_A": 3.57, "Voronoi_volume_A3": 12.3, "from_the_nearest_Cu_site_A": 0.02, "Bader_charge_e": 1.19, "moment_muB": 0.0}, "over_the_lowest_form_eV": {"r²SCAN": 0.0}}, {"form": "B", "Ta": {"height_A": 0.0, "neighbours_A": {"Cu": [2.58, 2.58, 2.58, 2.58, 2.58, 2.58, 2.6, 2.6, 2.6, 2.6, 2.6, 2.6]}, "next_atom_beyond_those_A": 3.56, "Voronoi_volume_A3": 12.3, "from_the_nearest_Cu_site_A": 0.02, "Bader_charge_e": 1.19, "moment_muB": -0.0}, "over_the_lowest_form_eV": {"r²SCAN": 0.06}}], "lowest_form_over_the_lowest_state_of_Ta_here_eV": {"r²SCAN": 0.0, "PBEsol": 0.0, "RPBE": 0.0}}, {"defect": "Ta in place of Cu, with one Cu vacancy", "searched": {"PET-MAD": {"starts": 59, "forms": 27, "paths": 47}, "r²SCAN": {"forms": 16, "paths": 3, "further_tops_looked_at": 1}}, "forms": [{"form": "A", "Ta": {"height_A": 2.06, "neighbours_A": {"Cu": [2.58, 2.58, 2.58, 2.59, 2.59, 2.59, 2.59, 2.59, 2.59, 2.6, 2.6, 2.6]}, "next_atom_beyond_those_A": 3.56, "Voronoi_volume_A3": 12.3, "from_the_nearest_Cu_site_A": 0.01, "Bader_charge_e": 1.19, "moment_muB": 0.0}, "emptiest_Cu_site_before_it_was_emptied": {"height_A": 2.07, "neighbours_A": {"Cu": [2.53, 2.53, 2.53, 2.53, 2.53, 2.53, 2.53, 2.53, 2.53, 2.53, 2.53, 2.53]}, "next_atom_beyond_those_A": 3.57, "Voronoi_volume_A3": 11.4}, "nearest_atom_to_that_site_now_A": 2.46, "Ta_to_that_A": 4.37, "over_the_lowest_form_eV": {"r²SCAN": 0.0}}, {"form": "B", "Ta": {"height_A": 2.06, "neighbours_A": {"Cu": [2.58, 2.58, 2.58, 2.59, 2.59, 2.59, 2.59, 2.6, 2.6, 2.62, 2.62, 2.62]}, "next_atom_beyond_those_A": 3.56, "Voronoi_volume_A3": 12.4, "from_the_nearest_Cu_site_A": 0.01, "Bader_charge_e": 1.19, "moment_muB": 0.0}, "emptiest_Cu_site_before_it_was_emptied": {"height_A": 2.07, "neighbours_A": {"Cu": [2.53, 2.53, 2.53, 2.53, 2.53, 2.53, 2.53, 2.53, 2.53, 2.53, 2.53, 2.53]}, "next_atom_beyond_those_A": 3.57, "Voronoi_volume_A3": 11.4}, "nearest_atom_to_that_site_now_A": 2.43, "Ta_to_that_A": 5.05, "over_the_lowest_form_eV": {"r²SCAN": 0.03}}, {"form": "C", "Ta": {"height_A": 1.9, "neighbours_A": {"Cu": [2.54, 2.54, 2.54, 2.55, 2.58, 2.58, 2.63, 2.63, 2.65, 2.66, 2.68]}, "next_atom_beyond_those_A": 3.37, "Voronoi_volume_A3": 13.6, "from_the_nearest_Cu_site_A": 0.2, "Bader_charge_e": 1.2, "moment_muB": 0.0}, "emptiest_Cu_site_before_it_was_emptied": {"height_A": 0.0, "neighbours_A": {"Cu": [2.53, 2.53, 2.53, 2.53, 2.53, 2.53, 2.53, 2.53, 2.53, 2.53, 2.53, 2.53]}, "next_atom_beyond_those_A": 3.58, "Voronoi_volume_A3": 11.4}, "nearest_atom_to_that_site_now_A": 2.34, "Ta_to_that_A": 2.34, "over_the_lowest_form_eV": {"r²SCAN": 0.07}}, {"form": "D", "Ta": {"height_A": 0.15, "neighbours_A": {"Cu": [2.54, 2.54, 2.56, 2.56, 2.58, 2.58, 2.62, 2.63, 2.65, 2.67, 2.67]}, "next_atom_beyond_those_A": 3.36, "Voronoi_volume_A3": 13.6, "from_the_nearest_Cu_site_A": 0.18, "Bader_charge_e": 1.21, "moment_muB": 0.0}, "emptiest_Cu_site_before_it_was_emptied": {"height_A": 2.07, "neighbours_A": {"Cu": [2.53, 2.53, 2.53, 2.53, 2.53, 2.53, 2.53, 2.53, 2.53, 2.53, 2.53, 2.53]}, "next_atom_beyond_those_A": 3.57, "Voronoi_volume_A3": 11.4}, "nearest_atom_to_that_site_now_A": 2.35, "Ta_to_that_A": 2.35, "over_the_lowest_form_eV": {"r²SCAN": 0.1}}, {"form": "E", "Ta": {"height_A": 0.0, "neighbours_A": {"Cu": [2.58, 2.58, 2.58, 2.58, 2.58, 2.58, 2.6, 2.6, 2.6, 2.6, 2.6, 2.6]}, "next_atom_beyond_those_A": 3.54, "Voronoi_volume_A3": 12.3, "from_the_nearest_Cu_site_A": 0.01, "Bader_charge_e": 1.18, "moment_muB": 0.0}, "emptiest_Cu_site_before_it_was_emptied": {"height_A": 2.07, "neighbours_A": {"Cu": [2.53, 2.53, 2.53, 2.53, 2.53, 2.53, 2.53, 2.53, 2.53, 2.53, 2.53, 2.53]}, "next_atom_beyond_those_A": 3.57, "Voronoi_volume_A3": 11.4}, "nearest_atom_to_that_site_now_A": 2.47, "Ta_to_that_A": 3.58, "over_the_lowest_form_eV": {"r²SCAN": 0.17}}], "lowest_form_over_the_lowest_state_of_Ta_here_eV": {"r²SCAN": 1.07, "PBEsol": 1.17, "RPBE": 0.92}, "main_hops": [{"hop": 1, "between_forms": ["E", "D"], "atoms_that_move_A": [["Cu", 2.37]], "Cu_at_the_top": {"height_A": 2.09, "neighbours_A": {"Cu": [2.32, 2.34, 2.35, 2.37, 2.63, 2.73, 2.76], "Ta": [2.68]}, "next_atom_beyond_those_A": 3.23, "Voronoi_volume_A3": 14.4, "Bader_charge_e": -0.02, "moment_muB": -0.0}, "top_over_its_two_ends_eV": {"r²SCAN": [0.58, 0.65]}, "top_over_the_lowest_form_eV": {"r²SCAN": 0.75}}, {"hop": 2, "between_forms": ["C", "D"], "atoms_that_move_A": [["Ta", 2.16]], "Ta_at_the_top": {"height_A": 1.0, "neighbours_A": {"Cu": [2.46, 2.46, 2.46, 2.46, 2.74, 2.75, 2.75, 2.75]}, "next_atom_beyond_those_A": 3.1, "Voronoi_volume_A3": 15.1, "Bader_charge_e": 1.22, "moment_muB": -0.0}, "top_over_its_two_ends_eV": {"r²SCAN": [0.68, 0.65]}, "top_over_the_lowest_form_eV": {"r²SCAN": 0.75}}], "lowest_route_along_[1-10]": {"hops_in_a_repeat": 6, "repeat_A": {"[1-10]": 1.26, "[11-2]": 2.19}, "highest_hop": 2, "migration_barrier_eV": {"r²SCAN": 0.75, "PBEsol": 0.75, "RPBE": 0.79}}, "lowest_route_along_[11-2]": {"hops_in_a_repeat": 6, "repeat_A": {"[1-10]": 1.26, "[11-2]": 2.19}, "highest_hop": 2, "migration_barrier_eV": {"r²SCAN": 0.75, "PBEsol": 0.75, "RPBE": 0.79}}}, {"defect": "Ta as an interstitial, or on a site beside an interstitial Cu atom", "not_calculated": "The learned potential put this defect's forms, and any routes that it found, over 1 eV above another's."}], "result": {"in the perfect crystal": {"carried_in_r²SCAN_by": "Ta in place of Cu, with one Cu vacancy", "activation_energy_eV": {"r²SCAN": 1.89, "PBEsol": 1.97, "RPBE": 1.76}}, "along [1-10]": {"carried_in_r²SCAN_by": "Ta in place of Cu, with one Cu vacancy", "activation_energy_eV": {"r²SCAN": 1.82, "PBEsol": 1.91, "RPBE": 1.71}}, "along [11-2]": {"carried_in_r²SCAN_by": "Ta in place of Cu, with one Cu vacancy", "activation_energy_eV": {"r²SCAN": 1.82, "PBEsol": 1.91, "RPBE": 1.71}}, "segregation_energy_eV_negative_if_bound": {"r²SCAN": -0.01, "PBEsol": 0.0, "RPBE": -0.02}, "easiest_top_over_the_lowest_state_in_the_perfect_crystal_eV": {"r²SCAN": 1.81, "PBEsol": 1.91, "RPBE": 1.69}, "easiest_direction_less_the_perfect_crystal_eV": {"r²SCAN": -0.07, "PBEsol": -0.06, "RPBE": -0.05}, "agreement": "In r²SCAN and PBEsol the activation energy is lower along the boundary. In RPBE the difference is within 0.05 eV of zero. They span 0.02 eV, or 29% of the largest.", "with_the_segregation_energy_counted": {"about": "That difference plus the segregation energy is the change in the activation energy of the flux of Ta, while it's dilute and in equilibrium with the perfect crystal. A strongly bound one soon fills its sites, and then gains less.", "easiest_direction_less_the_perfect_crystal_eV": {"r²SCAN": -0.08, "PBEsol": -0.06, "RPBE": -0.07}, "agreement": "The methods agree on the sign. In r²SCAN, PBEsol and RPBE that flux has a lower activation energy along the boundary. They span 0.02 eV, or 25% of the largest."}, "log10_rates": {"about": "The common logarithm of (kT/h) exp(−E/kT), per second, with that activation energy as E. The prefactor is assumed, and entropies and correlation are left out, so it may be off by a few powers of ten.", "at_100_C": {"easiest direction": {"r²SCAN": -11.7, "PBEsol": -12.9, "RPBE": -10.2, "spread": 2.7}, "perfect crystal": {"r²SCAN": -12.6, "PBEsol": -13.7, "RPBE": -10.9, "spread": 2.8}}, "at_400_C": {"easiest direction": {"r²SCAN": -0.5, "PBEsol": -1.2, "RPBE": 0.3, "spread": 1.5}, "perfect crystal": {"r²SCAN": -1.0, "PBEsol": -1.6, "RPBE": -0.0, "spread": 1.6}}}}, "structures": {"of": "Ta in place of Cu, with one Cu vacancy, at the boundary, relaxed in r²SCAN", "cell_A": [[7.5851, -4.3793, 0.0], [7.5851, 4.3793, 0.0], [0.0, 0.0, 24.7719]], "boundary_at_z_A": 12.39, "symbols": "Cu Cu Cu Cu Cu Cu Cu Cu Cu Cu Cu Cu Cu Cu Cu Cu Cu Cu Cu Cu Cu Cu Cu Cu Cu Cu Cu Cu Cu Cu Cu Cu Cu Cu Cu Cu Cu Cu Cu Cu Cu Cu Cu Cu Cu Cu Cu Cu Cu Cu Cu Cu Cu Cu Cu Cu Cu Cu Cu Cu Cu Cu Cu Cu Cu Cu Cu Cu Cu Cu Cu Cu Cu Cu Cu Cu Cu Cu Cu Cu Cu Cu Cu Cu Cu Cu Cu Cu Cu Cu Cu Cu Cu Cu Cu Cu Cu Cu Cu Cu Cu Cu Cu Cu Cu Cu Cu Cu Cu Cu Cu Cu Cu Cu Cu Cu Cu Cu Cu Cu Cu Cu Cu Cu Cu Cu Cu Cu Cu Cu Cu Cu Cu Cu Cu Cu Cu Cu Cu Cu Cu Cu Ta", "lowest_form_A": [[1.26, 0.0, 0.0], [3.79, -0.0, 0.0], [5.06, 2.19, 0.0], [5.06, -2.19, 0.0], [6.32, -0.0, 0.0], [7.58, 2.19, 0.0], [7.58, -2.19, 0.0], [8.85, 0.0, 0.0], [10.11, 2.19, 0.0], [10.11, -2.19, 0.0], [11.38, -0.0, 0.0], [13.91, -0.0, 0.0], [1.26, 1.46, 2.06], [2.53, 0.73, 4.12], [1.26, 0.0, 6.17], [1.23, 1.48, 8.21], [1.21, -0.02, 12.43], [2.52, 0.73, 14.46], [1.26, 1.46, 16.53], [1.26, 0.0, 18.59], [2.52, 0.73, 20.65], [1.26, 1.46, 22.71], [3.79, 1.46, 2.06], [5.06, 0.73, 4.13], [3.79, 0.0, 6.18], [3.83, 1.48, 8.22], [5.12, 0.77, 10.32], [3.82, -0.02, 12.43], [5.06, 0.74, 14.48], [3.79, 1.46, 16.52], [3.79, 0.0, 18.59], [5.05, 0.73, 20.65], [3.79, 1.46, 22.71], [5.06, 3.65, 2.07], [6.33, 2.93, 4.12], [5.07, 2.2, 6.18], [5.08, 3.66, 8.27], [5.04, 2.19, 12.38], [6.32, 2.92, 14.45], [5.06, 3.65, 16.53], [5.05, 2.19, 18.58], [6.32, 2.92, 20.65], [5.05, 3.65, 22.71], [5.05, -0.73, 2.06], [6.31, -1.45, 4.12], [5.05, -2.18, 6.19], [5.04, -0.71, 8.26], [6.31, -1.46, 10.32], [5.06, -2.2, 12.39], [6.31, -1.46, 14.46], [5.05, -0.73, 16.53], [5.05, -2.19, 18.59], [6.32, -1.46, 20.65], [5.05, -0.73, 22.71], [6.32, 1.46, 2.07], [7.58, 0.73, 4.13], [6.31, 0.01, 6.19], [6.34, 1.49, 8.27], [7.57, 0.75, 10.32], [6.32, 0.0, 12.39], [7.57, 0.73, 14.46], [6.32, 1.46, 16.52], [6.31, 0.0, 18.59], [7.58, 0.73, 20.65], [6.32, 1.46, 22.71], [7.59, 3.65, 2.06], [8.85, 2.92, 4.13], [7.59, 2.2, 6.2], [7.58, 3.66, 8.27], [8.78, 2.88, 10.32], [7.54, 2.19, 12.38], [8.84, 2.91, 14.48], [7.58, 3.65, 16.53], [7.58, 2.19, 18.59], [8.85, 2.92, 20.65], [7.58, 3.65, 22.71], [7.58, -0.73, 2.07], [8.85, -1.46, 4.12], [7.56, -2.17, 6.17], [7.57, -0.71, 8.25], [8.82, -1.41, 10.32], [7.58, -2.2, 12.39], [8.83, -1.45, 14.48], [7.57, -0.73, 16.53], [7.58, -2.19, 18.59], [8.85, -1.46, 20.65], [7.58, -0.73, 22.71], [8.85, 1.46, 2.07], [10.11, 0.72, 4.12], [8.85, -0.0, 6.19], [8.85, 1.45, 8.26], [10.11, 0.73, 10.32], [8.83, 0.03, 12.4], [10.11, 0.73, 14.46], [8.84, 1.45, 16.53], [8.84, -0.0, 18.59], [10.11, 0.73, 20.65], [8.85, 1.46, 22.71], [10.11, 3.65, 2.06], [11.38, 2.92, 4.12], [10.11, 2.17, 6.17], [10.11, 3.61, 8.21], [11.4, 2.88, 10.32], [10.09, 2.21, 12.39], [11.37, 2.91, 14.47], [10.11, 3.65, 16.52], [10.11, 2.19, 18.58], [11.37, 2.92, 20.65], [10.11, 3.65, 22.71], [10.11, -0.73, 2.06], [11.38, -1.46, 4.13], [10.11, -2.19, 6.18], [10.12, -0.74, 8.26], [11.43, -1.41, 10.32], [10.1, -2.14, 12.43], [11.38, -1.45, 14.48], [10.11, -0.73, 16.53], [10.11, -2.19, 18.59], [11.37, -1.46, 20.65], [10.11, -0.73, 22.71], [11.38, 1.46, 2.06], [12.64, 0.73, 4.13], [11.38, -0.0, 6.2], [11.38, 1.44, 8.25], [12.64, 0.72, 10.32], [11.37, 0.02, 12.39], [12.63, 0.73, 14.46], [11.37, 1.45, 16.53], [11.37, -0.0, 18.59], [12.64, 0.73, 20.65], [11.38, 1.46, 22.71], [13.91, 1.46, 2.07], [15.17, 0.74, 4.13], [13.91, 0.01, 6.2], [13.89, 1.47, 8.26], [15.1, 0.71, 10.32], [13.88, -0.02, 12.38], [15.15, 0.73, 14.48], [13.9, 1.46, 16.53], [13.9, 0.0, 18.59], [15.17, 0.73, 20.65], [13.9, 1.46, 22.71], [2.52, 0.73, 10.33]], "top_of_the_easiest_route_A": [[1.26, 0.0, 0.0], [3.79, 0.0, 0.0], [5.06, 2.19, 0.0], [5.06, -2.19, 0.0], [6.32, 0.0, 0.0], [7.58, 2.19, 0.0], [7.58, -2.19, 0.0], [8.85, 0.0, 0.0], [10.11, 2.19, 0.0], [10.11, -2.19, 0.0], [11.38, 0.0, 0.0], [13.91, 0.0, 0.0], [1.24, 1.45, 2.07], [2.49, 0.71, 4.14], [1.2, -0.03, 6.2], [1.2, 1.41, 8.3], [2.58, 0.78, 14.38], [1.33, 1.5, 16.5], [1.31, 0.04, 18.57], [2.56, 0.75, 20.64], [1.28, 1.47, 22.7], [3.77, 1.45, 2.07], [5.01, 0.71, 4.14], [3.73, -0.02, 6.22], [3.7, 1.42, 8.33], [4.95, 0.71, 10.37], [4.03, -0.0, 12.52], [5.15, 0.79, 14.52], [3.84, 1.5, 16.53], [3.83, 0.03, 18.58], [5.08, 0.75, 20.65], [3.8, 1.47, 22.71], [5.03, 3.64, 2.07], [6.27, 2.9, 4.13], [4.99, 2.16, 6.22], [4.97, 3.62, 8.27], [6.23, 2.88, 10.31], [5.12, 2.24, 12.43], [6.4, 2.98, 14.45], [5.13, 3.69, 16.54], [5.1, 2.22, 18.59], [6.35, 2.94, 20.64], [5.07, 3.66, 22.7], [5.04, -0.74, 2.07], [6.28, -1.48, 4.12], [4.98, -2.2, 6.17], [4.98, -0.75, 8.27], [6.25, -1.47, 10.31], [5.14, -2.17, 12.39], [6.38, -1.41, 14.45], [5.11, -0.69, 16.53], [5.11, -2.16, 18.58], [6.35, -1.44, 20.64], [5.07, -0.72, 22.7], [6.3, 1.45, 2.07], [7.54, 0.71, 4.12], [6.26, -0.03, 6.2], [6.24, 1.41, 8.27], [7.51, 0.65, 10.29], [6.43, 0.05, 12.41], [7.65, 0.8, 14.45], [6.38, 1.51, 16.54], [6.36, 0.04, 18.59], [7.61, 0.76, 20.64], [6.33, 1.47, 22.7], [7.56, 3.64, 2.07], [8.8, 2.9, 4.13], [7.51, 2.15, 6.17], [7.49, 3.6, 8.21], [8.71, 2.75, 10.18], [7.66, 2.3, 12.35], [8.92, 3.0, 14.4], [7.66, 3.7, 16.49], [7.63, 2.23, 18.58], [8.88, 2.94, 20.64], [7.6, 3.66, 22.7], [7.57, -0.74, 2.07], [8.81, -1.49, 4.12], [7.53, -2.22, 6.19], [7.53, -0.78, 8.25], [8.83, -1.54, 10.34], [7.67, -2.18, 12.37], [8.89, -1.39, 14.49], [7.63, -0.68, 16.52], [7.63, -2.15, 18.57], [8.88, -1.43, 20.64], [7.6, -0.72, 22.71], [8.83, 1.45, 2.06], [10.07, 0.72, 4.12], [8.79, -0.04, 6.17], [8.77, 1.38, 8.19], [10.06, 0.69, 10.31], [8.89, 0.09, 12.39], [10.18, 0.78, 14.45], [8.91, 1.52, 16.5], [8.89, 0.04, 18.58], [10.14, 0.76, 20.64], [8.86, 1.47, 22.7], [10.09, 3.64, 2.07], [11.33, 2.91, 4.12], [10.05, 2.18, 6.19], [10.03, 3.64, 8.3], [11.29, 2.97, 10.34], [10.15, 2.29, 12.37], [11.44, 2.94, 14.48], [10.17, 3.7, 16.5], [10.16, 2.22, 18.57], [11.41, 2.94, 20.64], [10.13, 3.66, 22.7], [10.09, -0.74, 2.07], [11.34, -1.48, 4.14], [10.05, -2.23, 6.22], [10.05, -0.77, 8.26], [11.3, -1.52, 10.37], [10.21, -1.95, 12.52], [11.47, -1.39, 14.52], [10.16, -0.68, 16.53], [10.15, -2.16, 18.58], [11.4, -1.44, 20.65], [10.13, -0.72, 22.7], [11.36, 1.45, 2.07], [12.6, 0.71, 4.12], [11.31, -0.02, 6.2], [11.29, 1.45, 8.25], [12.53, 0.73, 10.29], [11.46, 0.1, 12.41], [12.73, 0.77, 14.45], [11.44, 1.49, 16.52], [11.42, 0.03, 18.59], [12.67, 0.75, 20.64], [11.39, 1.47, 22.71], [13.88, 1.45, 2.07], [15.13, 0.71, 4.13], [13.83, -0.03, 6.17], [13.79, 1.45, 8.19], [14.94, 0.72, 10.18], [14.02, 0.04, 12.35], [15.26, 0.77, 14.39], [13.98, 1.5, 16.5], [13.96, 0.03, 18.58], [15.2, 0.75, 20.64], [13.92, 1.47, 22.7], [1.89, 0.38, 11.38]]}, "run_times": ["search for forms and paths on the learned potential PET-MAD, 11 runs (107 to 144 atoms): 2 to 4,444 s each on 8 vCPUs (AMD EPYC, Intel Xeon).", "search for forms and paths on the learned potential PET-MAD, 2 runs (143 to 145 atoms): 407 to 3,484 s each on 16 vCPUs (AMD EPYC, Intel Xeon).", "force constants on the learned potential PET-MAD, from which DFT's optimiser starts, 10 runs (143 to 144 atoms): 48 to 128 s each on 8 vCPUs (AMD EPYC, Intel Xeon).", "r²SCAN relaxations of forms, paths and saddles in the DFT code, 10 runs (143 to 144 atoms): 14 to 54 s each on one H100.", "r²SCAN single point, with a search for lower electronic states, in the DFT code, 9 runs (143 to 144 atoms): 33 to 38 s each on one H100.", "PBEsol stresses of the perfect crystal, for its lattice, in the DFT code (1 atoms): 4 s on 16 vCPUs (AMD EPYC).", "PBEsol single point, with a search for lower electronic states, in the DFT code, 5 runs (143 to 144 atoms): 24 to 26 s each on one H100.", "RPBE stresses of the perfect crystal, for its lattice, in the DFT code (1 atoms): 5 s on 16 vCPUs (AMD EPYC).", "RPBE single point, with a search for lower electronic states, in the DFT code, 5 runs (143 to 144 atoms): 26 to 33 s each on one H100.", "r²SCAN single point, with a search for lower electronic states, in the DFT code, 2 runs (108 to 144 atoms): 371 to 880 s each on 16 vCPUs (AMD EPYC).", "PBEsol single point, with a search for lower electronic states, in the DFT code (144 atoms): 567 s on 16 vCPUs (AMD EPYC).", "RPBE single point, with a search for lower electronic states, in the DFT code (144 atoms): 441 s on 16 vCPUs (AMD EPYC).", "r²SCAN relaxations of forms, paths and saddles in the DFT code, 8 runs (107 to 108 atoms): 240 to 584 s each on 8 vCPUs (AMD EPYC, Intel Xeon).", "r²SCAN single point, with a search for lower electronic states, in the DFT code, 6 runs (107 to 108 atoms): 23 to 34 s each on one H200.", "PBEsol single point, with a search for lower electronic states, in the DFT code, 4 runs (107 to 108 atoms): 18 to 21 s each on one H200.", "RPBE single point, with a search for lower electronic states, in the DFT code, 4 runs (107 to 108 atoms): 18 to 30 s each on one H200.", "PBEsol single point, with a search for lower electronic states, in the DFT code (108 atoms): 311 s on 8 vCPUs (AMD EPYC).", "RPBE single point, with a search for lower electronic states, in the DFT code (108 atoms): 339 s on 8 vCPUs (AMD EPYC)."]}